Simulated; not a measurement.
{"material": "Im-3m Ta(110) on P4₂/mnm TiO₂(100)", "family": "metals on semiconductors and insulators", "design": {"substrate": "TiO2", "film": "Ta", "fit": 1}, "method": "One abrupt interface between two stoichiometric slabs in vacuum, at 0 K, with the film strained to the substrate. Indices are on the axes of each space group's standard setting. Each crystal was relaxed beforehand in r²SCAN+rVV10 in VASP. The learned potential PET-MAD ranked its faces and endings, and with D3 chose the arrangement, and but for magnetic metals and some other magnets set the film's thinning and inner displacements and each slab's far face, which DFT holds as they are. r²SCAN+rVV10 in our DFT code (PAW, 480 eV, dipole correction) relaxed up to 6 Å on each side of the interface, and the same atoms of each slab alone, for up to three pairs of endings. The values are those of the pair with the highest work of separation less the cost of its two cuts, which is the potential's less what the bare slabs gain in DFT. Band edges are those of the unstrained bulk crystals in HSE06, plus any spin–orbit shift from r²SCAN in VASP, lined up by the atoms' potentials in each slab's middle, and followed to the interface along any field there.", "check_against_measurements": {"summary": "The barriers were compared with published measurements on 249 pairs, whatever face was measured and with a pair's two barriers related by its measured gap, and were 0.45 eV off for electrons and 0.53 for holes (root mean square), with the largest misses on wide gaps. Their differences between two substrates under one metal beat predicting none, though for electrons only narrowly without the gaps of over 5 eV, but those between two metals on one substrate didn't: they were 0.44 eV off against 0.38, though 70% of those measured at 0.2 eV or more had the right sign. The works were compared with those of 62 pairs, mostly from liquid drops on ceramics or glass and then raised by 28% (the median by which the solid metals' calculated surface energies exceed their liquids' measured surface tensions), and were 0.76 J/m² too high on average, most of all on nitrides, SiC and diamond, and their differences were worse than predicting none (1.04 against 0.54 J/m²). The dipole is unchecked. Where two metals' barriers were calculated to differ by 0.65 eV or more, the measured difference was typically a third of that, so a ranking of metals is the calculation's, and may not hold in real contacts. The 25 electron barriers that were calculated at 0.6 eV or less, with 1.5 eV or more for holes, were 0.5 eV too low on average. About a fifth of the library was added after this comparison: most of its magnets, ordered alloys and semimetals, every crystal of over 24 atoms, and those with Pr, Nd or a noble gas. Eleven electron barriers with those metals, seven of them Cr's, were then 0.77 eV off, or 0.43 without Cr on BN, which was 2.2 eV too low. Three more were stopped unfinished.", "properties": {"electron barrier": {"bar": "missed, with an error in a change of substrate of 0.63 eV, against a bar of 0.40 and 1.31 for predicting no change", "least_change_taken_as_resolved": "0.65 eV"}, "hole barrier": {"bar": "missed, with an error in a change of substrate of 0.80 eV, against a bar of 0.40 and 1.71 for predicting no change", "least_change_taken_as_resolved": "0.8 eV"}}, "failed": {"a barrier's change between two metals on one substrate": "an error of 0.44 eV, against a bar of 0.40 and 0.38 for predicting no change", "work of separation": "an error in a change of 1.04 J/m², against a bar of 0.45 and 0.54 for predicting no change"}}, "known_limit": "Against measurements of liquid metals on crystals with a gap, this method's works of separation did worse than predicting no change. They are those of ideal, clean faces, and can be many times the measured ones, above all on diamond, SiC and nitrides.", "warnings": ["Nothing tests how far the two crystals would react in time, or whether this interface could be grown. Other faces, endings or oxygen contents can give very different values."], "caution": "Some of these results are doubtful; see the notes after them.", "substrate": {"formula": "TiO2", "space_group": "P4_2/mnm", "lattice_lengths_A": [4.587, 4.587, 2.957], "face": "(100)", "cells_in_the_ending": 1, "outer_planes_before_relaxing": "O, Ti at 0.9 Å, O at 1.8 Å, O at 2.3 Å", "on_the_relaxed_bare_face": "each element's outermost atom lies at a depth of 0.0 Å for O and 1.0 Å for Ti", "hse06_gap_eV": 3.37, "r2scan_rvv10_gap_without_spin_orbit_coupling_eV": 2.21, "spin_orbit_coupling_included": false, "bare_ionisation_energy_eV": 8.38, "bare_electron_affinity_eV": 5.0}, "film": {"formula": "Ta", "space_group": "Im-3m", "lattice_lengths_A": [3.294, 3.294, 3.294], "face": "(110)", "cells_in_the_ending": 1, "outer_planes_before_relaxing": "Ta, Ta at 2.3 Å", "note": "The lattice lengths are the unstrained crystal's, and the bare levels the strained film's.", "bare_work_function_eV": 4.94}, "fit": "7 cells of Ta(110) on 4 of TiO₂(100), with [1-13] along [01-1], in 54.3 Å² and 131 atoms; the film is strained by +1.2% and −0.1% in the plane and −0.5% along its normal", "values": {"electron_barrier_eV": 0.46, "hole_barrier_eV": 2.91, "work_of_separation_J_per_m2": 2.52, "shortest_distance_across_A": 1.95, "interface_dipole_eV": -0.53}, "standard_errors": {"electron_barrier_eV": 0.2, "hole_barrier_eV": 0.2, "interface_dipole_eV": 0.2}, "definitions": {"electron_barrier_eV": "The substrate's conduction edge less the Fermi level.", "hole_barrier_eV": "The Fermi level less the substrate's valence edge.", "work_of_separation_J_per_m2": "The energy to part the interface into two relaxed slabs, with the film still strained.", "shortest_distance_across_A": "The shortest distance between an atom of the substrate and one of the film.", "interface_dipole_eV": "How far joining raises the film's levels against the substrate's, from where a common vacuum level puts them.", "standard_errors": "Rough allowances for tied endings, a field in a slab, charge in r²SCAN's bands or a semimetal's gap on the k-mesh. They aren't statistical, and leave out the method's own error."}, "search": ["the learned potential PET-MAD, with D3's dispersion, relaxed 32 placings, and has a work of separation of 2.66 J/m² for this one", "TiO₂ ends, before relaxing and in one cell of its face, in O, Ti at 0.9 Å, O at 1.8 Å, O at 2.3 Å"], "other_endings": [], "bonding": "shortest distance across 1.95 Å (Ta–O, the film's atom first); contacts within 1.17 times their covalent radii and 0.7 Å of both atoms' shortest: Ta–O 16.6 per nm² at 1.95–2.31 Å, Ta–Ti 3.7 per nm² at 2.83–2.90 Å", "structure": {"cell_A": [[2.957, 4.587, 0.0], [-8.872, 4.587, 0.0], [0.0, 0.0, 43.2]], "symbols": "O Ti O O Ti O O Ti O O Ti O O Ti O O Ti O O Ti O O Ti O O Ti O O Ti O O Ti O O Ti O O Ti O O Ti O O Ti O O Ti O O Ti O O Ti O O Ti O O Ti O O Ti O O Ti O O Ti O O Ti O O Ti O O Ti O O Ti O O Ti O O Ti O O Ti O O Ti O O Ti O Ta Ta Ta Ta Ta Ta Ta Ta Ta Ta Ta Ta Ta Ta Ta Ta Ta Ta Ta Ta Ta Ta Ta Ta Ta Ta Ta Ta Ta Ta Ta Ta Ta Ta Ta", "substrate_atoms": 96, "positions_from_the_learned_potential_A": [[-5.92, 6.3, 7.24], [-4.44, 6.8, 8.22], [-5.91, 8.0, 9.0], [-4.44, 5.59, 9.59], [-5.92, 4.55, 10.46], [-4.44, 8.33, 11.35], [-5.91, 6.04, 11.87], [-4.44, 6.88, 12.77], [-5.91, 7.78, 13.67], [-4.44, 5.49, 14.17], [-5.91, 4.59, 15.07], [-4.44, 8.28, 15.96], [-5.91, 5.98, 16.46], [-4.44, 6.88, 17.36], [-5.91, 7.78, 18.26], [-4.44, 5.49, 18.76], [-5.91, 4.59, 19.65], [-4.44, 8.25, 20.55], [-5.93, 5.94, 21.13], [-4.41, 6.91, 21.88], [-5.9, 7.81, 22.86], [-4.42, 5.62, 23.52], [-5.84, 4.6, 24.17], [-7.5, 3.96, 25.46], [-2.96, 6.3, 7.24], [-1.48, 6.8, 8.22], [-5.91, 3.41, 9.0], [-1.48, 5.59, 9.59], [-2.97, 4.55, 10.46], [-4.44, 3.74, 11.35], [-2.96, 6.04, 11.87], [-1.48, 6.88, 12.77], [-5.91, 3.19, 13.67], [-1.48, 5.49, 14.17], [-2.96, 4.59, 15.07], [-4.44, 3.69, 15.96], [-2.96, 5.98, 16.46], [-1.48, 6.88, 17.36], [-5.91, 3.19, 18.26], [-1.48, 5.49, 18.76], [-2.96, 4.59, 19.65], [-4.44, 3.68, 20.58], [-2.95, 5.94, 21.12], [-4.42, 2.31, 21.95], [-5.96, 3.21, 22.85], [-1.47, 5.52, 23.48], [-2.99, 4.59, 24.21], [-4.41, 3.45, 24.91], [-0.0, 1.71, 7.24], [-7.4, 6.8, 8.22], [0.0, 3.41, 9.0], [-7.39, 5.59, 9.59], [-5.92, 9.14, 10.46], [1.48, 3.74, 11.35], [0.0, 1.45, 11.87], [1.48, 2.29, 12.77], [-0.0, 3.19, 13.67], [-7.39, 5.49, 14.17], [0.0, 0.0, 15.07], [1.48, 3.69, 15.96], [0.0, 1.4, 16.46], [1.48, 2.29, 17.36], [-0.0, 3.19, 18.26], [-7.39, 5.49, 18.76], [0.0, 0.0, 19.65], [1.47, 3.68, 20.59], [0.01, 1.35, 21.13], [1.47, 2.3, 21.92], [-0.02, 3.18, 22.91], [-7.36, 5.59, 23.49], [-0.04, 0.05, 24.04], [1.54, 3.63, 25.18], [-2.96, 1.71, 7.24], [-1.48, 2.21, 8.22], [-2.95, 3.41, 9.0], [-1.48, 1.0, 9.59], [-0.01, 4.55, 10.46], [-1.48, 3.74, 11.35], [0.0, 6.04, 11.87], [-1.48, 2.29, 12.77], [-2.96, 3.19, 13.67], [-1.48, 0.9, 14.17], [0.0, 4.59, 15.07], [-1.48, 3.69, 15.96], [0.0, 5.98, 16.46], [-1.48, 2.29, 17.36], [-2.96, 3.19, 18.26], [-1.48, 0.9, 18.76], [0.0, 4.59, 19.65], [-1.47, 3.67, 20.56], [-0.01, 5.96, 21.11], [-1.5, 2.34, 21.91], [-2.92, 3.22, 22.82], [-1.55, 1.01, 23.48], [-0.01, 4.55, 24.23], [-1.48, 3.49, 25.38], [-4.47, 3.72, 35.96], [-4.26, 5.36, 33.76], [-4.47, 3.72, 31.41], [-4.26, 5.39, 29.12], [-4.47, 3.79, 26.81], [-6.58, 5.69, 35.96], [-6.37, 7.33, 33.76], [-6.58, 5.69, 31.41], [-6.38, 7.32, 29.07], [-6.62, 5.51, 26.86], [-4.04, 7.0, 35.96], [-6.79, 4.05, 33.76], [-4.05, 7.0, 31.41], [-6.8, 4.02, 29.07], [-4.11, 6.9, 26.74], [0.18, 3.06, 35.96], [0.39, 4.7, 33.76], [0.18, 3.07, 31.41], [0.39, 4.72, 29.04], [0.25, 3.02, 26.75], [2.72, 4.37, 35.96], [-0.03, 1.43, 33.76], [2.71, 4.38, 31.41], [-0.03, 1.44, 29.1], [2.63, 4.38, 26.85], [-1.93, 5.03, 35.96], [-1.72, 6.67, 33.76], [-1.94, 5.03, 31.41], [-1.73, 6.67, 29.12], [-1.83, 5.02, 26.86], [-2.35, 1.75, 35.96], [-2.15, 3.39, 33.76], [-2.36, 1.76, 31.41], [-2.15, 3.37, 29.05], [-2.3, 1.9, 26.73]], "relaxed_positions_A": [[-5.92, 6.3, 7.24], [-4.44, 6.8, 8.22], [-5.91, 8.0, 9.0], [-4.44, 5.59, 9.59], [-5.92, 4.55, 10.46], [-4.44, 8.33, 11.35], [-5.91, 6.04, 11.87], [-4.44, 6.88, 12.77], [-5.91, 7.78, 13.67], [-4.44, 5.49, 14.17], [-5.91, 4.59, 15.07], [-4.44, 8.28, 15.96], [-5.91, 5.98, 16.46], [-4.44, 6.88, 17.36], [-5.91, 7.78, 18.26], [-4.44, 5.49, 18.76], [-5.91, 4.59, 19.65], [-4.44, 8.25, 20.55], [-5.92, 5.94, 21.11], [-4.42, 6.9, 21.9], [-5.91, 7.82, 22.86], [-4.44, 5.62, 23.51], [-5.84, 4.57, 24.23], [-7.51, 4.01, 25.45], [-2.96, 6.3, 7.24], [-1.48, 6.8, 8.22], [-5.91, 3.41, 9.0], [-1.48, 5.59, 9.59], [-2.97, 4.55, 10.46], [-4.44, 3.74, 11.35], [-2.96, 6.04, 11.87], [-1.48, 6.88, 12.77], [-5.91, 3.19, 13.67], [-1.48, 5.49, 14.17], [-2.96, 4.59, 15.07], [-4.44, 3.69, 15.96], [-2.96, 5.98, 16.46], [-1.48, 6.88, 17.36], [-5.91, 3.19, 18.26], [-1.48, 5.49, 18.76], [-2.96, 4.59, 19.65], [-4.44, 3.67, 20.56], [-2.96, 5.94, 21.1], [-4.42, 2.3, 21.97], [-5.95, 3.19, 22.87], [-1.44, 5.52, 23.44], [-2.98, 4.63, 24.18], [-4.36, 3.47, 24.92], [-0.0, 1.71, 7.24], [-7.4, 6.8, 8.22], [0.0, 3.41, 9.0], [-7.39, 5.59, 9.59], [-5.92, 9.14, 10.46], [1.48, 3.74, 11.35], [0.0, 1.45, 11.87], [1.48, 2.29, 12.77], [0.0, 3.19, 13.67], [-7.39, 5.49, 14.17], [0.0, 0.0, 15.07], [1.48, 3.69, 15.96], [0.0, 1.4, 16.46], [1.48, 2.29, 17.36], [0.0, 3.19, 18.26], [-7.39, 5.49, 18.76], [0.0, 0.0, 19.65], [1.48, 3.67, 20.57], [0.01, 1.34, 21.11], [1.46, 2.29, 21.92], [-0.01, 3.16, 22.9], [-7.36, 5.58, 23.46], [-0.03, 0.07, 24.04], [1.55, 3.64, 25.22], [-2.96, 1.71, 7.24], [-1.48, 2.21, 8.22], [-2.95, 3.41, 9.0], [-1.48, 1.0, 9.59], [-0.01, 4.55, 10.46], [-1.48, 3.74, 11.35], [0.0, 6.04, 11.87], [-1.48, 2.29, 12.77], [-2.96, 3.19, 13.67], [-1.48, 0.9, 14.17], [0.0, 4.59, 15.07], [-1.48, 3.69, 15.96], [0.0, 5.98, 16.46], [-1.48, 2.29, 17.36], [-2.96, 3.19, 18.26], [-1.48, 0.9, 18.76], [0.0, 4.59, 19.65], [-1.47, 3.67, 20.55], [0.0, 5.95, 21.08], [-1.5, 2.33, 21.92], [-2.94, 3.23, 22.8], [-1.55, 1.01, 23.48], [-0.01, 4.53, 24.24], [-1.48, 3.52, 25.37], [-4.44, 3.79, 35.94], [-4.24, 5.43, 33.75], [-4.45, 3.8, 31.4], [-4.24, 5.47, 29.12], [-4.44, 3.89, 26.83], [-6.56, 5.76, 35.94], [-6.35, 7.4, 33.75], [-6.56, 5.76, 31.4], [-6.36, 7.4, 29.08], [-6.6, 5.64, 26.82], [-4.02, 7.07, 35.94], [-6.77, 4.12, 33.75], [-4.03, 7.07, 31.4], [-6.78, 4.1, 29.08], [-4.1, 6.97, 26.75], [0.2, 3.14, 35.94], [0.41, 4.78, 33.75], [0.2, 3.14, 31.4], [0.41, 4.8, 29.09], [0.2, 3.1, 26.78], [2.74, 4.45, 35.94], [-0.01, 1.5, 33.75], [2.73, 4.45, 31.4], [-0.02, 1.52, 29.14], [2.65, 4.48, 26.85], [-1.91, 5.1, 35.94], [-1.7, 6.74, 33.75], [-1.91, 5.11, 31.4], [-1.7, 6.75, 29.12], [-1.85, 5.09, 26.83], [-2.33, 1.83, 35.94], [-2.12, 3.47, 33.75], [-2.34, 1.83, 31.4], [-2.14, 3.47, 29.08], [-2.31, 1.91, 26.73]], "largest_force_eV_per_A": 0.041}, "notes_on_the_results": {"warnings": ["The Fermi level has reached r²SCAN's own conduction band, whose carriers hold it back, so the barriers are less sure. The edges are read just behind the relaxed atoms."]}, "run_times": ["structure search with the learned potential PET-MAD and D3 (131 atoms): 201 s on 16 vCPUs (AMD EPYC).", "r²SCAN+rVV10 potentials and edges of a bulk crystal in our DFT code (6 atoms): 4 s on 16 vCPUs (AMD EPYC).", "HSE06 band edges of a bulk crystal in our DFT code (6 atoms): 6 s on 16 vCPUs (AMD EPYC).", "r²SCAN+rVV10 relaxation of a slab in our DFT code, 3 runs (35 to 131 atoms): 59 to 648 s each on 16 vCPUs (AMD EPYC).", "r²SCAN+rVV10 single point of a slab in our DFT code, 3 runs (35 to 131 atoms): 36 to 233 s each on 16 vCPUs (AMD EPYC)."]}